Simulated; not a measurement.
{"formula": "ZrFeC", "space_group": "P-62m", "property": "Bader charges", "method": {"name": "r²SCAN, with Bader's analysis of the density", "program": "our DFT code", "known_error": "In our tests on over 100 crystals, our DFT code's and VASP's mean charges of an element differed by 0.01 e in the median, and by about 0.3 e at most, in perchlorates, where our DFT code's match a calculation with all the electrons."}, "notes": ["Sites are numbered by element in the order of the structure's list, and are given only where an element's atoms differ by 0.05 e or more.", "A Bader charge is not an oxidation state: in a salt it's usually smaller, and in an alloy it also counts how the atoms share the space.", "Our own script averages the atoms' charges, and gives any maximum of the density on a bond between two like atoms of a non-metal or metalloid to those atoms.", "Electrons between the atoms, as in an electride, count as an atom's unless the density has a maximum there.", "The remaining notes are on the crystal's structure and ground state.", "r²SCAN can give a metal moments that are too large, or that the real one lacks, and can choose the wrong order."], "caution": "The crystal's structure or ground state is in some doubt; see the notes after the results.", "structure": {"cell": {"a": 6.116, "c": 3.21}, "sites": [["Zr", "3f", 0.408, 0, 0], ["Fe", "3g", 0.7638, 0, 0.5], ["C", "1a", 0, 0, 0], ["C", "2d", "1/3", "2/3", 0.5]], "relaxed_in": "r²SCAN", "starting_structure": "a guess, made by putting other elements into a known structure and scaling its cell"}, "values": {"mean_charges_e": {"Zr": 1.68, "Fe": 0.01, "C": -1.69}, "charges_of_unlike_sites_e": {"C1": -1.45, "C2": -1.81}, "mean_basin_volumes_Å3": {"Zr": 11.7, "Fe": 11.3, "C": 11.7}}, "ground_state": {"method": "r²SCAN", "program": "our DFT code", "energy_above_hull_meV_per_atom": 423, "magnetic_order": "antiferromagnetic", "kind_of_order_is_decided_in_this_method": false}, "notes_on_the_results": {"notes": ["The remaining notes are on the crystal's structure and ground state.", "The magnetic order is undecided, since the lowest states are too close to rank with confidence.", "In its magnetic order, a distortion strains the crystal by up to 0.3% and shifts atoms by up to 0.02 Å, which is averaged out in the structure that is given."]}, "run_times": {"this_property": ["Our DFT code, r²SCAN single point with Bader charges (18 atoms, 480 k-points, spin-polarised): 2.4 min on 16 vCPUs (AMD EPYC)."]}}